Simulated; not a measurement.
{"title": "I dissolved in TiAl₃, between its sites and at its vacancies", "series": ["I in intermetallic compounds, at vacancies", "I in intermetallic compounds, between the sites", "Light impurities in TiAl₃, at Al vacancies", "Light impurities in TiAl₃, at Ti vacancies", "Light impurities in TiAl₃, between the sites"], "method": "Plane-wave PAW DFT in VASP 6.6.1, in a neutral periodic cell of the ideal crystal, of fixed size, with no spin–orbit coupling. The supercells have no spin, though PBEsol tested the guest's main structures for a moment. The learned potentials PET-MAD-S 1.6 and PET-OMat-S 1.0 proposed structures and shaped the optimiser's steps, and give none of the values. r²SCAN relaxed them with quicker settings: a coarse 2×2×2 k-mesh, a smearing of 0.2 eV, a cutoff of 400 eV, and softer PAW datasets, some with fewer semicore shells. Those also gave the guest's force constants, by central differences with the host held still. Its final energies are single points at 500 eV, with the recommended or harder datasets, on a 5×5×4 mesh in the coarse mesh's density (Harris's energy), extrapolated from a smearing of 0.1 eV to none. For those each structure was given any symmetry that it had within 0.1 Å, and stretched to those datasets' lattice, which was relaxed at 800 eV. r²SCAN+rVV10, PBEsol and RPBE gave single points at those structures on the coarse mesh, stretched to each one's own lattice (for r²SCAN+rVV10 only to first order, by the pressure), and take r²SCAN's correction for the mesh and its force constants. Each relaxed its own gases and elements.", "search": "Each potential relaxed the guest from starts all over the crystal and within 2.8 Å of each vacancy, and shook the lowest forms. Forms with a neighbour of another element in the vacancy, and the guest at that neighbour's site, were also sought. r²SCAN screened the unlike low ones by single points, and relaxed the likeliest. A lower form can be missed, and the guest meets no other defect or guest. Twenty random cases were searched again, harder and from another seed but with the same potentials. They gave no lower interstitial, and one trap that was 0.04 eV lower. ", "definitions": "A solution energy is that of putting one guest atom in the crystal, in the lowest form found, and is positive where that costs energy. It's static unless it has the zero-point energies, of the guest and the gas alone. At a vacancy the guest may take the empty site or lie beside it, and the removed atom joins its own pure element (face-centred cubic Al; hexagonal close-packed Ti), so those energies are lower in a crystal that is poor in that element, and the sites are not for one equilibrium. A binding energy is that gained when an interstitial guest meets a vacancy that is already there. A solubility is the guests per host atom in equilibrium with 1 bar of each named gas, for an ideal gas and guests that don't meet. Above about −2 it only says how far the guest's activity must fall for the solution to be dilute, and any compound that the guest forms with the host would cap it. Values at a temperature count the guest's own harmonic vibrations and its equivalent places, but not the host's vibrations, expansion, melting or changes of phase, which can be worth a decade or two. A relaxation volume is the defect's swelling of the crystal at a fixed shape: the rise in the cell's pressure times its volume, over the bulk modulus for an even scaling of the perfect crystal. A free crystal's can differ much where the crystal is anisotropic or its atoms shift under pressure, and a small one even in sign. The strain energy is roughly what the even swelling would release, and hasn't been taken off.", "known_errors": "We found no sound measurement for this sort of guest and host, so these values are unchecked. In tests, a still finer mesh moved solution and binding energies by up to 0.07 eV (6%) in eight cases, harder datasets at 600 eV by up to 0.04 eV (1%) in six, and a self-consistent density moved five solution energies by up to 0.03 eV (1%). Seventeen metals' vacancies were within 3% of a second program's. The fine mesh's own correction can be 0.6 eV (20 to 60%), so the other methods, which borrow it, aren't wholly independent. The cell's size wasn't tested. Relaxation volumes come from the coarse mesh, and were up to 12% off for five interstitials, and probably about 20% for copper's vacancy, though one doubtful test gave 50%.", "doubts": ["Some of these results are doubtful; see the notes after them."], "host": {"name": "TiAl₃", "structure": "TiAl₃ type", "space_group": "I4/mmm (139)", "r²SCAN lattice constants, Å": [3.824, 3.824, 8.559], "r²SCAN bulk modulus, under a uniform stretch with no relaxation, GPa": 115, "supercell": "108 sites, about 11 Å or more from their images", "formation energy, eV per atom": {"r²SCAN": -0.44, "r²SCAN+rVV10": -0.44, "PBEsol": -0.4, "RPBE": -0.39}, "r²SCAN mean Bader charges, e": {"Ti": 0.91, "Al": -0.31}}, "forms": {"as an interstitial": {"solution energy, eV": {"from I₂ gas": {"static": {"r²SCAN": 5.14, "r²SCAN+rVV10": 4.91, "PBEsol": 4.53, "RPBE": 5.17}, "with zero-point energies": {"r²SCAN": 5.16, "r²SCAN+rVV10": 4.93, "PBEsol": 4.55, "RPBE": 5.19}}, "from HI, leaving H₂": {"static": {"r²SCAN": 5.22, "r²SCAN+rVV10": 4.98, "PBEsol": 4.62, "RPBE": 5.21}, "with zero-point energies": {"r²SCAN": 5.24, "r²SCAN+rVV10": 5.0, "PBEsol": 4.64, "RPBE": 5.23}}}, "log₁₀ of the solubility in this form": {"under I₂": {"100 °C": {"r²SCAN": -74.7, "r²SCAN+rVV10": -71.6, "PBEsol": -66.5, "RPBE": -75.2}, "400 °C": {"r²SCAN+rVV10": -41.9, "PBEsol": -39.0, "RPBE": -43.8}, "800 °C": {"r²SCAN": -29.0, "r²SCAN+rVV10": -28.0, "PBEsol": -26.2, "RPBE": -29.2}}, "under HI and H₂": {"100 °C": {"r²SCAN": -76.4, "r²SCAN+rVV10": -73.2, "PBEsol": -68.3, "RPBE": -76.4}, "400 °C": {"r²SCAN+rVV10": -42.9, "PBEsol": -40.2}, "800 °C": {"r²SCAN": -29.9, "r²SCAN+rVV10": -28.8, "PBEsol": -27.1, "RPBE": -29.9}}}, "r²SCAN's lowest form": {"form": "The guest is on a site of Al, 0.02 Å from its centre. Site with no atom of its own within 0.7 Å: Al (3.8 Å from the guest). An atom of Al (4.0 Å from the guest) lies off the sites, or shares one. An atom of Al (4.0 Å from the guest) lies off the sites, or shares one.", "guest's nearest atoms' distances, Å": {"Ti": [2.69, 2.69, 2.7, 2.7], "Al": [2.98, 2.98, 3.02, 3.02, 3.02, 3.02, 3.02, 3.02]}, "guest's Bader charge, e": -1.17, "guest's Bader volume, Å³": 25.8, "quanta of the guest's vibrations, meV": [16, 19, 19], "relaxation volume, Å³": 31.1, "strain energy of the fixed cell, eV": 0.21, "atoms around the guest (x y z from it, Å)": "Ti -1.91 -1.90 0.00; Ti -1.91 1.90 0.00; Ti 1.97 -1.84 0.00; Ti 1.97 1.84 0.00; Al 1.73 0.00 2.43; Al 1.73 0.00 -2.43; Al -1.98 0.00 2.27; Al -1.98 0.00 -2.27; Al -0.05 1.98 2.28; Al -0.05 -1.98 2.28; Al -0.05 -1.98 -2.28; Al -0.05 1.98 -2.28"}}, "at the Al vacancy": {"site": "Al has 2 kinds of site, and its lowest vacancy found is on the Wyckoff site 2b alone, and on the site 4d with the guest, so the binding energy includes that move.", "lone vacancy's formation energy, eV": {"r²SCAN": 2.55, "r²SCAN+rVV10": 2.61, "PBEsol": 2.56, "RPBE": 2.29}, "solution energy, with the making of the vacancy, eV": {"from I₂ gas": {"static": {"r²SCAN": 2.25, "r²SCAN+rVV10": 1.98, "PBEsol": 1.61, "RPBE": 2.45}, "with zero-point energies": {"r²SCAN": 2.27, "r²SCAN+rVV10": 2.0, "PBEsol": 1.63, "RPBE": 2.47}}, "from HI, leaving H₂": {"static": {"r²SCAN": 2.33, "r²SCAN+rVV10": 2.05, "PBEsol": 1.69, "RPBE": 2.49}, "with zero-point energies": {"r²SCAN": 2.34, "r²SCAN+rVV10": 2.07, "PBEsol": 1.71, "RPBE": 2.51}}}, "binding energy, eV": {"static": {"r²SCAN": 5.44, "r²SCAN+rVV10": 5.54, "PBEsol": 5.48, "RPBE": 5.01}, "with zero-point energies": {"r²SCAN": 5.44, "r²SCAN+rVV10": 5.54, "PBEsol": 5.48, "RPBE": 5.01}}, "log₁₀ of the vacancies per host atom that would trap half of the guests": {"100 °C": {"r²SCAN": -73.8, "r²SCAN+rVV10": -75.2, "PBEsol": -74.3, "RPBE": -68.0}, "400 °C": {"r²SCAN+rVV10": -41.8, "PBEsol": -41.3, "RPBE": -37.8}, "800 °C": {"r²SCAN": -25.8, "r²SCAN+rVV10": -26.3, "PBEsol": -26.0, "RPBE": -23.8}}, "in r²SCAN": {"form": "The guest is on a site of Al, 0.0 Å from its centre.", "guest's nearest atoms' distances, Å": {"Ti": [2.83, 2.83, 2.83, 2.83], "Al": [2.87, 2.87, 2.87, 2.87, 3.09, 3.09, 3.09, 3.09]}, "guest's Bader charge, e": -1.26, "guest's Bader volume, Å³": 27.2, "quanta of the guest's vibrations, meV": [18, 18, 18], "relaxation volume, Å³": 8.2, "strain energy of the fixed cell, eV": 0.01, "atoms around the guest (x y z from it, Å)": "Ti 1.88 0.00 2.12; Ti -1.88 0.00 2.12; Ti 0.00 -1.88 -2.12; Ti 0.00 1.88 -2.12; Al 2.03 2.03 0.00; Al -2.03 2.03 0.00; Al 2.03 -2.03 0.00; Al -2.03 -2.03 0.00; Al 0.00 2.00 2.36; Al 0.00 -2.00 2.36; Al 2.00 0.00 -2.36; Al -2.00 0.00 -2.36"}}, "at the Ti vacancy": {"lone vacancy's formation energy, eV": {"r²SCAN": 2.73, "r²SCAN+rVV10": 2.78, "PBEsol": 2.59, "RPBE": 2.4}, "solution energy, with the making of the vacancy, eV": {"from I₂ gas": {"static": {"r²SCAN": 4.71, "r²SCAN+rVV10": 4.46, "PBEsol": 3.86, "RPBE": 4.58}, "with zero-point energies": {"r²SCAN": 4.73, "r²SCAN+rVV10": 4.48, "PBEsol": 3.88, "RPBE": 4.6}}, "from HI, leaving H₂": {"static": {"r²SCAN": 4.79, "r²SCAN+rVV10": 4.53, "PBEsol": 3.95, "RPBE": 4.62}, "with zero-point energies": {"r²SCAN": 4.81, "r²SCAN+rVV10": 4.55, "PBEsol": 3.96, "RPBE": 4.64}}}, "binding energy, eV": {"static": {"r²SCAN+rVV10": 3.23, "PBEsol": 3.26, "RPBE": 2.99}, "with zero-point energies": {"r²SCAN+rVV10": 3.23, "PBEsol": 3.26, "RPBE": 2.99}}, "log₁₀ of the vacancies per host atom that would trap half of the guests": {"100 °C": {"r²SCAN": -43.6, "r²SCAN+rVV10": -44.6, "PBEsol": -45.0, "RPBE": -41.4}, "400 °C": {"r²SCAN": -24.6, "r²SCAN+rVV10": -25.2, "PBEsol": -25.4, "RPBE": -23.4}, "800 °C": {"r²SCAN": -15.8, "r²SCAN+rVV10": -16.2, "PBEsol": -16.3, "RPBE": -15.0}}, "in r²SCAN": {"form": "The guest is on a site of Al, 0.1 Å from its centre. An atom of Al (3.2 Å from the guest) stands on a site of Ti.", "guest's nearest atoms' distances, Å": {"Ti": [2.8, 2.81, 2.81], "Al": [2.83, 2.83, 2.93, 2.93, 3.02, 3.09, 3.09, 3.11, 3.17]}, "guest's Bader charge, e": -1.24, "guest's Bader volume, Å³": 27.6, "quanta of the guest's vibrations, meV": [16, 17, 18], "relaxation volume, Å³": 11.9, "strain energy of the fixed cell, eV": 0.03, "atoms around the guest (x y z from it, Å)": "Ti -1.81 0.00 2.13; Ti 0.09 -1.88 -2.08; Ti 0.09 1.88 -2.08; Al -1.96 2.04 0.01; Al -1.96 -2.04 0.01; Al 2.11 2.04 0.05; Al 2.11 -2.04 0.05; Al -1.92 0.00 -2.34; Al 0.11 1.98 2.37; Al 0.11 -1.98 2.37; Al 2.07 0.00 -2.32; Al 2.20 0.00 2.28"}}}, "notes_on_the_results": {"doubts": ["In the lowest interstitial at least one of the host's atoms has left its own site, which may take a high barrier. The values assume that such an atom stays near, though it may go off altogether and leave the guest with a vacancy.", "With the quicker settings r²SCAN also met a structure 0.35 eV under the lowest interstitial, in which the defect has come apart or disordered the host. It isn't counted."]}, "run_times": ["a perfect crystal, relaxed in r²SCAN in VASP, 4 runs (1 to 4 atoms): 50 to 917 s each on 32 vCPUs (AMD EPYC, Intel Xeon).", "a perfect crystal, relaxed in PBEsol in VASP, 3 runs (1 to 4 atoms): 27 to 326 s each on 32 vCPUs (AMD EPYC).", "a perfect crystal, relaxed in RPBE in VASP, 3 runs (1 to 4 atoms): 27 to 406 s each on 32 vCPUs (AMD EPYC).", "a perfect crystal, relaxed in r²SCAN+rVV10 in VASP, 3 runs (1 to 4 atoms): 52 to 873 s each on 32 vCPUs (AMD EPYC).", "a reference gas, relaxed in r²SCAN in VASP, with its vibrations, 3 runs (2 atoms): 191 to 381 s each on 16 vCPUs (AMD EPYC, Intel Xeon).", "a reference gas, relaxed in PBEsol in VASP, with its vibrations, 3 runs (2 atoms): 65 to 195 s each on 16 vCPUs (AMD EPYC).", "a reference gas, relaxed in RPBE in VASP, with its vibrations, 3 runs (2 atoms): 65 to 102 s each on 16 vCPUs (AMD EPYC).", "a reference gas, relaxed in r²SCAN+rVV10 in VASP, with its vibrations, 3 runs (2 atoms): 435 to 550 s each on 16 vCPUs (AMD EPYC, Intel Xeon).", "single points in r²SCAN and r²SCAN+rVV10 in VASP, with Bader charges by critic2, and r²SCAN's levels on the fine mesh, 8 runs (107 to 109 atoms): 2,995 to 7,641 s each on 32 vCPUs (AMD EPYC).", "a PBEsol single point in VASP, on the coarse mesh, 8 runs (107 to 109 atoms): 367 to 594 s each on 16 vCPUs (AMD EPYC, Intel Xeon).", "a RPBE single point in VASP, on the coarse mesh, 8 runs (107 to 109 atoms): 467 to 962 s each on 16 vCPUs (AMD EPYC, Intel Xeon).", "a search for forms and paths with the learned potential PET-MAD-S 1.6, which only proposes structures (109 atoms): 649 s on 8 vCPUs (Intel Xeon).", "a search for forms and paths with the learned potential PET-OMat-S 1.0, which only proposes structures (109 atoms): 606 s on 8 vCPUs (Intel Xeon).", "the choice of the next runs, with any further paths from the learned potential PET-MAD-S 1.6, 17 runs: 2 to 1,303 s each on 4 vCPUs (AMD EPYC).", "a r²SCAN single point in VASP, to screen a proposed structure, 54 runs (107 to 109 atoms): 339 to 1,518 s each on 16 vCPUs (AMD EPYC, Intel Xeon).", "a r²SCAN relaxation in VASP, with the guest's force constants, 7 runs (108 to 109 atoms): 1,126 to 2,673 s each on 32 vCPUs (AMD EPYC).", "a r²SCAN search for a saddle in VASP, with the guest's force constants and a descent to its ends, 4 runs (109 atoms): 786 to 8,351 s each on 32 vCPUs (AMD EPYC, Intel Xeon).", "PBEsol single points in VASP, with and without spin, 4 runs (108 to 109 atoms): 1,322 to 2,063 s each on 16 vCPUs (AMD EPYC, Intel Xeon).", "a search for single sites' forms with the learned potential PET-MAD-S 1.6, which only proposes structures, 2 runs (107 atoms): 213 to 386 s each on 4 vCPUs (AMD EPYC).", "a search for single sites' forms with the learned potential PET-OMat-S 1.0, which only proposes structures, 2 runs (107 atoms): 177 to 222 s each on 4 vCPUs (AMD EPYC).", "a r²SCAN relaxation in VASP, 3 runs (107 atoms): 594 to 617 s each on 32 vCPUs (AMD EPYC, Intel Xeon).", "a search for the guest's forms at a vacancy with the learned potential PET-MAD-S 1.6, which only proposes structures, 4 runs (108 atoms): 222 to 435 s each on 8 vCPUs (AMD EPYC, Intel Xeon).", "a search for the guest's forms at a vacancy with the learned potential PET-OMat-S 1.0, which only proposes structures, 2 runs (108 atoms): 124 to 199 s each on 8 vCPUs (AMD EPYC, Intel Xeon)."]}